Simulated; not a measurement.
{"subject": "Segregation of Zr to the Σ5 (001) twist boundary of Rh (fcc)", "series": ["Guests at the Σ5 (001) twist boundary of Rh (fcc), in which the guest changes", "Zr at the grain boundaries of Rh (fcc), in which the boundary changes", "Zr at the Σ5 (001) twist boundary of fcc metals, in which the host changes"], "method": "Plane-wave PAW r²SCAN, at a cutoff of 450 eV, with no spin–orbit coupling, zero-point energy or entropy. The periodic cell has 150 sites and one guest for every 0.72 nm² of the boundary, 8.5 Å from its images. Its size is fixed, and its second boundary, whose atoms are held, is 13.6 Å away. The learned potential PET-MAD proposed forms at the boundary from 35 starts. r²SCAN relaxed 7 of those forms, mostly the likeliest to be lowest. The perfect crystal, in a cell of 108 sites, was searched likewise. The starts had the guest both on sites and in holes, and an atom that it replaces goes to the perfect crystal. The boundary has more symmetry than the whole cell, so some of the forms that were relaxed may be near copies. Only the lowest of any that match is listed. A guest beside a vacancy wasn't tried, and a large one may lie lower there. Relaxations ran to 0.015 eV/Å, looser than the program's default, on 5 k-points with a Gaussian smearing of 0.25 eV. Each energy is a single point on 27 k-points, at a smearing of 0.15 eV, with a search for lower electronic states, extrapolated to no smearing. In those the program solves a few k-points and interpolates to the rest, which isn't its default, and the search's trials take a coarser mesh. The other cells' meshes are about as dense. The other methods are such single points on r²SCAN's lowest structures, scaled to their own volume of Rh: PBEsol (360 eV, lengths × 0.9943) and RPBE (360 eV, lengths × 1.0142). Neighbours are an element's atoms up to 1.25 times as far as its nearest. A segregation energy is a form's energy less that of the guest's lowest form in the perfect crystal, so a negative one means that the boundary binds it. Whether the guest would dissolve or precipitate isn't tested.", "known_errors": "In our tests on 14 cases in metals, twice the area moved the lowest segregation energy by 0.04 eV on average (6% of the mean size, and at most 0.20 eV), and the change in the work of separation by 0.05 eV on average (5% of the mean size, and at most 0.39 eV). Harder searches on other potentials found a form over 0.05 eV lower, in the bulk or at the boundary, in none of 40 random cases, and on the faces in 1 of 40.", "lab_check": "This sort missed its lab check, of segregation energies in metals. Differences between guests' enthalpies in one metal were off by 0.43 eV, or 139% of their measured size. The median of three of our higher-energy boundaries stood for a polycrystal. Ours is the lowest site's energy at 0 K, while a measurement is made hot, and averages over many sites.", "clean_boundary": {"method": "r²SCAN", "crystal": "fcc", "sigma": 5, "disorientation_deg": 36.87, "energy_J_m2": 1.203, "excess_volume_A": 0.25, "work_of_separation_J_m2": 4.09, "roomiest_hole_radius_A": 2.0, "roomiest_hole_radius_in_the_bulk_A": 1.9, "repeat_in_coincidence_cells": 1, "found_by": "A search of 1,241 trials on interatomic potentials, ranked by the learned PET-MAD, varied the grains' slide, the boundary's number of atoms and its repeat, at the crystal's composition. r²SCAN relaxed the lowest candidates, and this is the lowest of those that ended soundly, or the simplest that ties with it. Another form lies within 3% of its energy."}, "in_the_perfect_crystal": [{"form": "in place of Rh", "r²SCAN": {"site_without_the_guest": {"neighbours": "12 Rh at a mean 2.69 Å", "Voronoi_volume_A3": 13.7}, "guest_to_neighbours_A": {"Rh": [2.72, 2.72, 2.72, 2.72, 2.72, 2.72, 2.72, 2.72, 2.72, 2.72, 2.72, 2.72]}, "guest_Voronoi_volume_A3": 14.2, "largest_move_of_the_host_A": 0.04, "guest_Bader_charge_e": 1.73}}], "at_the_boundary": [{"form": "in place of Rh, 0.9 Å from the plane (the roomiest site)", "r²SCAN": {"site_without_the_guest": {"neighbours": "12 Rh at a mean 2.77 Å", "Voronoi_volume_A3": 15.3}, "guest_to_neighbours_A": {"Rh": [2.76, 2.77, 2.77, 2.77, 2.81, 2.81, 2.82, 2.82, 2.82, 2.82, 2.82, 2.82]}, "guest_Voronoi_volume_A3": 15.9, "largest_move_of_the_host_A": 0.06, "guest_Bader_charge_e": 1.76, "segregation_energy_eV": -0.54}}, {"form": "in place of Rh, 1.1 Å from the plane", "r²SCAN": {"site_without_the_guest": {"neighbours": "10 Rh at a mean 2.66 Å", "Voronoi_volume_A3": 14.5}, "guest_to_neighbours_A": {"Rh": [2.48, 2.71, 2.72, 2.74, 2.75, 2.76, 2.77, 2.77, 2.78, 2.78]}, "guest_Voronoi_volume_A3": 15.6, "largest_move_of_the_host_A": 0.14, "guest_Bader_charge_e": 1.72, "segregation_energy_eV": -0.23}}, {"form": "in place of Rh, 3.0 Å from the plane (the tightest site)", "r²SCAN": {"site_without_the_guest": {"neighbours": "12 Rh at a mean 2.67 Å", "Voronoi_volume_A3": 13.5}, "guest_to_neighbours_A": {"Rh": [2.68, 2.68, 2.68, 2.68, 2.72, 2.73, 2.73, 2.73, 2.74, 2.74, 2.74, 2.74]}, "guest_Voronoi_volume_A3": 14.2, "largest_move_of_the_host_A": 0.09, "guest_Bader_charge_e": 1.72, "segregation_energy_eV": 0.11}}], "lowest_form": {"segregation_energy_eV": {"r²SCAN": -0.54, "PBEsol": -0.62, "RPBE": -0.5}, "agreement": "The methods agree on the sign. In r²SCAN, PBEsol and RPBE the boundary binds the guest. They span 0.12 eV, or 19% of the largest."}, "cohesion": {"method": "The cell is parted at the weakest cut that was found for the clean boundary (others may be as weak) by 13 Å of vacuum, with a dipole correction, and relaxed. The change in the work of separation is the guest's energy on the faces less that in its lowest form at the boundary (Rice and Wang's measure), so a positive one strengthens it and a negative one embrittles it. This is ideal brittle parting, with no plasticity, and it matters only as far as the guest gathers there. r²SCAN relaxed 3 of the potential's forms on the faces.", "lab_check": "This sort passed its lab check, of the sign of a guest's effect on cohesion in metals. Most of those measurements are loose, and the size of the change is unchecked.", "with_the_guest_in_its_lowest_form_on_or_just_under_either_face": {"form": "in place of Rh, 0.3 Å beyond the outermost plane of a face", "r²SCAN": {"site_without_the_guest": {"neighbours": "8 Rh at a mean 2.66 Å"}, "guest_to_neighbours_A": {"Rh": [2.73, 2.73, 2.73, 2.73, 2.8, 2.8, 2.8, 2.8]}, "largest_move_of_the_host_A": 0.05, "guest_Bader_charge_e": 1.64, "change_in_work_function_eV": -0.32, "segregation_energy_eV": -0.43}, "change_in_work_of_separation_eV_per_guest": {"r²SCAN": 0.11, "PBEsol": 0.05, "RPBE": 0.27}, "at_this_coverage": {"r²SCAN": {"J_m2": 0.02, "percent_of_the_clean_work": 0.6}}, "agreement": "In r²SCAN and RPBE it raises the work of separation of the boundary. In PBEsol the value is within 0.05 eV of zero. They span 0.22 eV, or 81% of the largest."}, "with_the_guest_left_where_that_cut_finds_it": "the same form"}, "structure": {"about": "The lowest form at the boundary, relaxed in r²SCAN, in Å, from the guest outwards. The boundary is normal to z.", "cell": [[6.009, 6.009, 0.0], [-6.009, 6.009, 0.0], [-1.795, 2.99, 29.013]], "atoms": "Zr 0.00 0.00 0.00; Rh 1.24 2.46 0.25; Rh 2.46 -1.24 0.24; Rh -1.24 -2.46 0.24; Rh -2.46 1.24 0.24; Rh 1.79 -0.58 -2.09; Rh -0.60 -1.79 -2.09; Rh -0.60 1.79 2.09; Rh 0.60 -1.79 2.09; Rh 0.59 1.80 -2.09; Rh -1.79 -0.60 2.09; Rh 1.79 0.60 2.09; Rh -1.80 0.60 -2.09; Rh -1.17 3.55 0.24; Rh 3.55 1.17 0.24; Rh -3.55 -1.18 0.24; Rh 1.17 -3.55 0.24; Rh -0.01 0.01 -3.92; Rh 0.00 0.00 3.99; Rh 3.00 -3.00 -1.81; Rh -3.01 -3.00 -1.81; Rh 0.58 -4.22 -2.06; Rh 1.21 -2.40 -3.88; Rh 2.41 1.22 -3.88; Rh 4.22 0.59 -2.06; Rh -2.42 -1.21 -3.88; Rh -4.23 -0.57 -2.06; Rh -1.22 2.42 -3.88; Rh -0.59 4.23 -2.06; Rh -4.22 0.61 2.07; Rh 0.61 4.22 2.07; Rh -3.00 3.00 2.11; Rh 4.22 -0.61 2.07; Rh 3.01 3.00 2.11; Rh -0.61 -4.22 2.07; Rh -2.40 1.19 3.99; Rh 1.19 2.40 3.99; Rh -1.19 -2.40 3.99; Rh 2.40 -1.19 3.99; Rh -1.22 -3.62 -3.90; Rh 3.62 -1.21 -3.90; Rh -3.63 1.23 -3.90; Rh 1.22 3.63 -3.90; Rh -1.20 3.63 4.00; Rh 3.63 1.20 4.00; Rh 1.20 -3.63 4.00; Rh -3.63 -1.21 4.00; Rh 0.00 6.01 0.00; Rh 1.81 -0.60 -5.79; Rh 0.60 1.82 -5.79; Rh -1.81 0.61 -5.79; Rh -0.61 -1.80 -5.80; Rh -0.61 1.80 5.88; Rh 1.80 0.61 5.88; Rh -1.80 -0.61 5.88; Rh 0.61 -1.80 5.89; Rh -0.01 -6.00 -3.92; Rh 0.60 -4.19 -5.80; Rh 4.20 0.61 -5.80; Rh 3.00 -3.00 -5.80; Rh -3.01 -3.00 -5.80; Rh -4.20 -0.60 -5.80; Rh -0.61 4.21 -5.80; Rh 0.00 6.01 3.99; Rh -3.00 3.00 5.89; Rh 3.01 3.00 5.89; Rh -4.21 0.60 5.89; Rh 4.21 -0.61 5.89; Rh -0.60 -4.21 5.89; Rh 0.61 4.21 5.89; Rh 0.00 0.01 -7.70; Rh -0.01 0.00 7.78; Rh 2.39 1.21 -7.69; Rh -2.40 -1.19 -7.69; Rh 1.20 -2.40 -7.69; Rh -1.21 2.40 -7.69; Rh -2.40 1.20 7.78; Rh 2.40 -1.20 7.79; Rh 1.21 2.40 7.79; Rh -1.20 -2.41 7.79; Rh 3.61 -1.19 -7.69; Rh -1.21 -3.60 -7.69; Rh 1.20 3.61 -7.69; Rh -1.20 3.60 7.79; Rh 3.60 1.20 7.78; Rh -3.60 -1.20 7.79; Rh 2.39 -4.80 -7.69; Rh -4.80 2.40 7.79; Rh 0.00 -6.00 -7.70; Rh -0.60 -1.80 -9.59; Rh 1.80 -0.60 -9.59; Rh -1.80 0.60 -9.59; Rh 0.59 1.81 -9.59; Rh -0.01 6.01 7.79; Rh -1.80 -0.61 9.68; Rh 0.60 -1.80 9.68; Rh 1.80 0.60 9.68; Rh -0.59 1.80 9.68; Rh 3.00 -2.99 -9.59; Rh -3.01 -2.99 -9.59; Rh 0.59 -4.20 -9.59; Rh -4.21 -0.60 -9.59; Rh 4.21 0.61 -9.59; Rh 0.60 4.21 9.68; Rh -0.59 -4.21 9.68; Rh 3.00 3.01 9.68; Rh -4.21 0.60 9.68; Rh -3.01 3.01 9.68; Rh 5.40 -1.80 -9.59; Rh -1.80 5.40 9.68; Rh -0.01 -0.01 -11.50; Rh 0.00 -0.01 11.59; Rh 2.40 1.21 -11.46; Rh 1.19 -2.39 -11.50; Rh -2.40 -1.20 -11.50; Rh -1.20 2.42 -11.50; Rh -2.40 1.20 11.55; Rh -1.19 -2.40 11.59; Rh 2.39 -1.21 11.59; Rh 1.20 2.42 11.59; Rh -1.20 -3.58 -11.50; Rh 1.18 3.61 -11.50; Rh 3.61 -1.20 -11.50; Rh 3.61 1.20 11.55; Rh -1.19 3.61 11.59; Rh -3.62 -1.21 11.59; Rh 2.40 -4.80 -11.46; Rh -4.81 2.42 11.59; Rh -0.01 -6.02 -11.50; Rh 0.00 5.99 11.59; Rh 0.61 1.79 -13.31; Rh 1.82 -0.58 -13.31; Rh -1.82 0.63 -13.31; Rh -0.62 1.78 13.40; Rh 1.82 0.62 13.41; Rh -1.82 -0.59 13.41; Rh -0.61 -1.80 -13.56; Rh 0.60 -1.80 13.65; Rh -4.19 -0.58 -13.31; Rh 4.19 0.63 -13.31; Rh 2.98 -3.02 -13.32; Rh 0.61 -4.22 -13.31; Rh -3.03 -3.01 -13.32; Rh -2.98 2.99 13.40; Rh -4.19 0.62 13.41; Rh 3.03 2.99 13.40; Rh -0.62 -4.23 13.40; Rh 0.60 4.20 13.65; Rh -1.82 5.42 13.41; Rh 5.40 -1.80 -13.56"}, "run_times": ["relaxations with the learned potential PET-MAD, which propose the guest's sites, 3 runs (108 to 150 atoms): 128 to 189 s each on 16 vCPUs (Intel Xeon).", "r²SCAN relaxation, 12 runs (108 to 150 atoms): 100 to 919 s each on 8 vCPUs (AMD EPYC, Intel Xeon).", "r²SCAN single point, with a search for lower electronic states, in the DFT code, 2 runs (108 to 150 atoms): 33 to 117 s each on one H200.", "r²SCAN single point, with a search for lower electronic states, in the DFT code, 9 runs (108 to 150 atoms): 517 to 2,001 s each on 16 vCPUs (AMD EPYC, AMD EPYC 9755, Intel Xeon).", "PBEsol stresses of the perfect crystal, for its lattice, in the DFT code (1 atoms): 6 s on 16 vCPUs (AMD EPYC).", "PBEsol single point, with a search for lower electronic states, in the DFT code, 2 runs (108 atoms): 144 to 209 s each on 8 vCPUs (AMD EPYC).", "RPBE stresses of the perfect crystal, for its lattice, in the DFT code (1 atoms): 5 s on 16 vCPUs (AMD EPYC).", "RPBE single point, with a search for lower electronic states, in the DFT code, 2 runs (108 atoms): 247 to 941 s each on 8 vCPUs (AMD EPYC, Intel Xeon).", "PBEsol single point, with a search for lower electronic states, in the DFT code (150 atoms): 925 s on 16 vCPUs (AMD EPYC).", "PBEsol single point, with a search for lower electronic states, in the DFT code, 2 runs (150 atoms): 31 to 41 s each on one H200.", "RPBE single point, with a search for lower electronic states, in the DFT code (150 atoms): 1,262 s on 16 vCPUs (Intel Xeon).", "RPBE single point, with a search for lower electronic states, in the DFT code, 2 runs (150 atoms): 27 to 40 s each on one H200.", "r²SCAN relaxation (150 atoms): 25 s on one H200.", "r²SCAN relaxation, 2 runs (150 atoms): 317 to 472 s each on 16 vCPUs (AMD EPYC).", "r²SCAN relaxation, 2 runs (150 atoms): 16 to 17 s each on one H100.", "r²SCAN single point, with a search for lower electronic states, in the DFT code, 2 runs (150 atoms): 106 to 120 s each on one H100.", "PBEsol single point, with a search for lower electronic states, in the DFT code (150 atoms): 38 s on one H100.", "RPBE single point, with a search for lower electronic states, in the DFT code (150 atoms): 36 s on one H100."]}